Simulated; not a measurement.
{"formula": "Ti2S3", "space_group": "P-31c", "property": "plasma frequency and Fermi velocity", "method": {"name": "r²SCAN", "program": "The DFT code and BoltzTraP2 26.3.1", "known_error": "In our tests on 28 metals, its plasma frequencies missed the measured ones by 13% in the median and were mostly too high, most of all in the magnets Fe and FeSn, at 1.7 and 2.6 times the measured."}, "notes": ["BoltzTraP2 interpolated the bands from 84 irreducible k-points. The sums over the Fermi surface are at 300 K, without spin–orbit coupling. The plasma frequency is Drude's, unscreened. All electrons are taken to have one mean free path λ, which isn't calculated. Correlations that make electrons heavier are left out.", "The remaining notes are on the crystal's structure and ground state.", "The crystal lies 18 meV per atom above another structure of this formula, one built by analogy with a form of Hf₂Se₃, in space group Cc."], "values": {"plasma_frequency_eV": 2.47, "rms_fermi_velocity_1e5_m_per_s": 2.62, "resistivity_times_mean_free_path_1e-16_ohm_m2": 22.5, "lowest_plasma_frequency_eV": 1.11, "highest_plasma_frequency_eV": 2.92, "resistivity_times_mean_free_path_along_best_axis_1e-16_ohm_m2": 16.3, "resistivity_times_mean_free_path_along_worst_axis_1e-16_ohm_m2": 91.8}, "structure": {"cell": {"a": 5.947, "c": 11.547}, "sites": [["Ti", "2b", 0, 0, 0], ["Ti", "2c", "1/3", "2/3", 0.25], ["Ti", "4f", "1/3", "2/3", 0.4993], ["S", "12i", 0.0005, 0.3314, 0.1255]], "relaxed_in": "r²SCAN", "starting_structure": "a guess, made by putting other elements into another crystal's structure, and relaxing or resizing it with learned potentials"}, "ground_state": {"method": "r²SCAN", "program": "dft", "energy_above_hull_meV_per_atom": 18, "magnetic_order": "none"}, "notes_on_the_results": {"notes": ["The plasma frequency is 2.92 eV in the ab plane and 1.11 along c, with a root mean square of 2.47. On their own k-mesh, these sums have 0.60 states per eV and atom at the Fermi level.", "The resistivity times λ is 16.3 × 10⁻¹⁶ Ω m² in the ab plane and 91.8 along c, with a harmonic mean of 22.5."]}, "run_times": {"this_property": ["r²SCAN single point with band energies, 3 runs (20 atoms, 196 k-points): from 12 s (bands at 35 k-points) to 24 s (bands at 320 k-points) on 16 vCPUs (AMD EPYC), summing to 54 s.", "BoltzTraP2, band interpolation and Boltzmann transport, 2 runs (20 atoms): 3 s (9 bands, 35 irreducible k-points) and 3 s (10 bands, 84 irreducible k-points) on 4 vCPUs (AMD EPYC).", "Together these used 15 vCPU-minutes."]}}